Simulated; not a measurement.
{"material": "Fm-3m HfN(100) on Fm-3m ThO₂(110)", "family": "metals on semiconductors and insulators", "design": {"substrate": "ThO2", "film": "HfN", "fit": 1}, "method": "One abrupt interface between two stoichiometric slabs in vacuum, at 0 K, with the film strained to the substrate. Indices are on the axes of each space group's standard setting. Each crystal was relaxed beforehand in r²SCAN+rVV10 in VASP. The learned potential PET-MAD ranked its faces and endings, and with D3 chose the arrangement, and but for magnetic metals and some other magnets set the film's thinning and inner displacements and each slab's far face, which DFT holds as they are. r²SCAN+rVV10 in our DFT code (PAW, 480 eV, dipole correction) relaxed up to 6 Å on each side of the interface, and the same atoms of each slab alone, for up to three pairs of endings. The values are those of the pair with the highest work of separation less the cost of its two cuts, which is the potential's less what the bare slabs gain in DFT. Band edges are those of the unstrained bulk crystals in HSE06, plus any spin–orbit shift from r²SCAN in VASP, lined up by the atoms' potentials in each slab's middle, and followed to the interface along any field there.", "check_against_measurements": {"summary": "The barriers were compared with published measurements on 249 pairs, whatever face was measured and with a pair's two barriers related by its measured gap, and were 0.45 eV off for electrons and 0.53 for holes (root mean square), with the largest misses on wide gaps. Their differences between two substrates under one metal beat predicting none, though for electrons only narrowly without the gaps of over 5 eV, but those between two metals on one substrate didn't: they were 0.44 eV off against 0.38, though 70% of those measured at 0.2 eV or more had the right sign. The works were compared with those of 62 pairs, mostly from liquid drops on ceramics or glass and then raised by 28% (the median by which the solid metals' calculated surface energies exceed their liquids' measured surface tensions), and were 0.76 J/m² too high on average, most of all on nitrides, SiC and diamond, and their differences were worse than predicting none (1.04 against 0.54 J/m²). The dipole is unchecked. Where two metals' barriers were calculated to differ by 0.65 eV or more, the measured difference was typically a third of that, so a ranking of metals is the calculation's, and may not hold in real contacts. The 25 electron barriers that were calculated at 0.6 eV or less, with 1.5 eV or more for holes, were 0.5 eV too low on average. About a fifth of the library was added after this comparison: most of its magnets, ordered alloys and semimetals, every crystal of over 24 atoms, and those with Pr, Nd or a noble gas. Eleven electron barriers with those metals, seven of them Cr's, were then 0.77 eV off, or 0.43 without Cr on BN, which was 2.2 eV too low. Three more were stopped unfinished.", "properties": {"electron barrier": {"bar": "missed, with an error in a change of substrate of 0.63 eV, against a bar of 0.40 and 1.31 for predicting no change", "least_change_taken_as_resolved": "0.65 eV"}, "hole barrier": {"bar": "missed, with an error in a change of substrate of 0.80 eV, against a bar of 0.40 and 1.71 for predicting no change", "least_change_taken_as_resolved": "0.8 eV"}}, "failed": {"a barrier's change between two metals on one substrate": "an error of 0.44 eV, against a bar of 0.40 and 0.38 for predicting no change", "work of separation": "an error in a change of 1.04 J/m², against a bar of 0.45 and 0.54 for predicting no change"}}, "known_limit": "Against measurements of liquid metals on crystals with a gap, this method's works of separation did worse than predicting no change. They are those of ideal, clean faces, and can be many times the measured ones, above all on diamond, SiC and nitrides. Our DFT code often warns that a k-mesh, which is shifted off Γ, lacks the crystal's symmetry. For 107 bulk crystals with that warning, the HSE06 gaps were within 0.1 eV of VASP's. Its effect on the slabs is untested.", "warnings": ["Nothing tests how far the two crystals would react in time, or whether this interface could be grown. Other faces, endings or oxygen contents can give very different values."], "caution": "Some of these results are doubtful; see the notes after them.", "substrate": {"formula": "ThO2", "space_group": "Fm-3m", "lattice_lengths_A": [5.59, 5.59, 5.59], "face": "(110)", "cells_in_the_ending": 1, "outer_planes_before_relaxing": "ThO₂, ThO₂ at 2.0 Å", "on_the_relaxed_bare_face": "each element's outermost atom lies at a depth of 0.0 Å for O and 0.1 Å for Th", "hse06_gap_eV": 6.03, "r2scan_rvv10_gap_without_spin_orbit_coupling_eV": 4.88, "spin_orbit_coupling_included": true, "bare_ionisation_energy_eV": 5.79, "bare_electron_affinity_eV": -0.24}, "film": {"formula": "HfN", "space_group": "Fm-3m", "lattice_lengths_A": [4.514, 4.514, 4.514], "face": "(100)", "cells_in_the_ending": 1, "outer_planes_before_relaxing": "HfN, HfN at 2.3 Å", "on_the_relaxed_bare_face": "each element's outermost atom lies at a depth of 0.0 Å for N and 0.2 Å for Hf", "note": "The lattice lengths are the unstrained crystal's, and the bare levels the strained film's.", "bare_work_function_eV": 2.2}, "fit": "9 cells of HfN(100) on 4 of ThO₂(110), with [01-2] along [1-1-1], in 88.4 Å² and 228 atoms; the film is strained by +1.1% and −4.7% in the plane and +0.7% along its normal", "values": {"electron_barrier_eV": 1.15, "hole_barrier_eV": 4.88, "work_of_separation_J_per_m2": 1.12, "shortest_distance_across_A": 2.03, "interface_dipole_eV": 1.3}, "standard_errors": {"electron_barrier_eV": 0.05, "hole_barrier_eV": 0.05, "interface_dipole_eV": 0.05}, "definitions": {"electron_barrier_eV": "The substrate's conduction edge less the Fermi level.", "hole_barrier_eV": "The Fermi level less the substrate's valence edge.", "work_of_separation_J_per_m2": "The energy to part the interface into two relaxed slabs, with the film still strained.", "shortest_distance_across_A": "The shortest distance between an atom of the substrate and one of the film.", "interface_dipole_eV": "How far joining raises the film's levels against the substrate's, from where a common vacuum level puts them.", "standard_errors": "Rough allowances for tied endings, a field in a slab, charge in r²SCAN's bands or a semimetal's gap on the k-mesh. They aren't statistical, and leave out the method's own error."}, "search": ["the learned potential PET-MAD, with D3's dispersion, relaxed 32 placings, and has a work of separation of 1.19 J/m² for this one", "ThO₂ ends, before relaxing and in one cell of its face, in ThO₂, ThO₂ at 2.0 Å", "HfN ends, before relaxing and in one cell of its face, in HfN, HfN at 2.3 Å"], "other_endings": [], "bonding": "shortest distance across 2.03 Å (Hf–O, the film's atom first); contacts within 1.17 times their covalent radii and 0.7 Å of both atoms' shortest: Hf–O 7.9 per nm² at 2.03–2.34 Å, N–Th 4.5 per nm² at 2.59–3.09 Å", "structure": {"cell_A": [[7.905, 5.59, 0.0], [-7.905, 5.59, 0.0], [0.0, 0.0, 44.8]], "symbols": "Th O O Th O O Th O O Th O O Th O O Th O O Th O O Th O O Th O O Th O O Th O O Th O O Th O O Th O O Th O O Th O O Th O O Th O O Th O O Th O O Th O O Th O O Th O O Th O O Th O O Th O O Th O O Th O O Th O O Th O O Th O O Th O O Th O O Th O O Th O O Th O O Th O O Th O O Th O O Th O O Hf N Hf N Hf N Hf N Hf N Hf N Hf N Hf N Hf N Hf N Hf N Hf N Hf N Hf N Hf N Hf N Hf N Hf N Hf N Hf N Hf N Hf N Hf N Hf N Hf N Hf N Hf N Hf N Hf N Hf N Hf N Hf N Hf N Hf N Hf N Hf N Hf N Hf N Hf N Hf N Hf N Hf N Hf N Hf N Hf N Hf N Hf N Hf N Hf N Hf N Hf N Hf N Hf N Hf N", "substrate_atoms": 120, "positions_from_the_learned_potential_A": [[-1.97, 8.38, 6.63], [3.95, 4.1, 6.53], [-3.95, 7.06, 6.52], [-3.95, 5.59, 8.3], [-1.97, 7.0, 8.42], [-1.98, 9.76, 8.43], [-1.97, 8.38, 10.42], [3.95, 4.19, 10.4], [-3.95, 6.98, 10.4], [-3.95, 5.59, 12.37], [-1.98, 6.99, 12.37], [-1.98, 9.78, 12.37], [-1.98, 8.38, 14.34], [3.95, 4.19, 14.34], [-3.95, 6.99, 14.34], [-3.95, 5.59, 16.32], [-1.98, 6.99, 16.32], [-1.98, 9.78, 16.32], [-1.98, 8.38, 18.3], [3.95, 4.19, 18.3], [-3.95, 6.99, 18.3], [-3.95, 5.58, 20.24], [-2.01, 6.98, 20.31], [-1.97, 9.75, 20.32], [-1.97, 8.35, 22.16], [3.96, 4.1, 22.14], [-3.92, 6.99, 22.38], [-3.64, 5.45, 24.14], [-1.55, 6.04, 24.73], [-2.1, 9.54, 24.54], [1.98, 2.79, 6.63], [0.0, 4.1, 6.53], [0.0, 1.47, 6.52], [0.0, 11.18, 8.3], [1.98, 1.41, 8.42], [1.98, 4.17, 8.43], [1.98, 2.79, 10.42], [-0.0, 4.19, 10.4], [-0.0, 1.4, 10.4], [0.0, 0.0, 12.37], [-5.93, 6.99, 12.37], [1.98, 4.19, 12.37], [1.98, 2.79, 14.34], [-0.0, 4.19, 14.34], [0.0, 1.4, 14.34], [-0.0, 11.18, 16.32], [-5.93, 6.99, 16.32], [1.98, 4.19, 16.32], [1.98, 2.79, 18.3], [0.0, 4.19, 18.3], [-0.0, 1.4, 18.3], [0.02, 0.03, 20.25], [-5.89, 7.0, 20.28], [1.93, 4.2, 20.34], [1.88, 2.84, 22.23], [-0.06, 4.2, 22.35], [0.21, 1.32, 22.33], [-0.11, 10.72, 24.18], [-5.79, 5.23, 24.68], [1.79, 3.96, 24.46], [1.98, 8.38, 6.63], [0.0, 9.69, 6.53], [0.0, 7.06, 6.52], [0.0, 5.59, 8.3], [1.98, 7.0, 8.42], [1.98, 9.76, 8.43], [1.98, 8.38, 10.42], [-0.0, 9.78, 10.4], [-0.0, 6.98, 10.4], [-0.0, 5.59, 12.37], [1.98, 6.99, 12.37], [-5.93, 4.19, 12.37], [1.98, 8.38, 14.34], [-0.0, 9.78, 14.34], [-0.0, 6.99, 14.34], [-0.0, 5.59, 16.32], [1.98, 6.99, 16.32], [1.98, 9.78, 16.32], [1.98, 8.38, 18.3], [-0.0, 9.78, 18.3], [-0.0, 6.99, 18.3], [-0.04, 5.55, 20.25], [1.98, 7.01, 20.29], [1.98, 9.76, 20.31], [2.02, 8.38, 22.15], [-0.0, 9.71, 22.16], [0.02, 7.0, 22.16], [0.56, 5.92, 24.15], [2.64, 6.76, 24.77], [0.46, 8.35, 24.61], [-1.97, 2.79, 6.63], [-3.95, 4.1, 6.53], [3.95, 7.06, 6.52], [3.95, 5.59, 8.3], [-1.97, 1.41, 8.42], [-1.98, 4.17, 8.43], [-1.97, 2.79, 10.42], [-3.95, 4.19, 10.4], [3.95, 6.98, 10.4], [3.95, 5.59, 12.37], [5.93, 6.99, 12.37], [-1.98, 4.19, 12.37], [-1.98, 2.79, 14.34], [-3.95, 4.19, 14.34], [3.95, 6.99, 14.34], [3.95, 5.59, 16.32], [5.93, 6.99, 16.32], [-1.98, 4.19, 16.32], [-1.98, 2.79, 18.3], [-3.95, 4.19, 18.3], [3.95, 6.99, 18.3], [3.95, 5.6, 20.22], [-1.94, 1.38, 20.38], [-1.98, 4.17, 20.3], [-1.97, 2.67, 22.37], [-3.96, 4.15, 22.21], [3.85, 6.93, 22.2], [4.11, 5.35, 24.02], [6.0, 6.5, 23.76], [-2.94, 3.4, 24.62], [2.59, 8.6, 38.06], [-3.12, 3.32, 38.28], [-3.12, 3.32, 35.89], [2.59, 8.6, 35.91], [2.59, 8.6, 33.63], [-3.12, 3.32, 33.63], [-3.12, 3.32, 31.35], [2.59, 8.6, 31.4], [2.58, 8.6, 29.12], [-3.12, 3.32, 29.04], [-3.08, 3.26, 26.67], [2.59, 8.63, 26.9], [0.83, 6.11, 38.06], [3.03, 6.42, 38.28], [3.03, 6.42, 35.89], [0.83, 6.11, 35.91], [0.83, 6.11, 33.63], [3.03, 6.42, 33.63], [3.02, 6.42, 31.34], [0.83, 6.11, 31.37], [0.82, 6.11, 29.09], [3.01, 6.43, 29.08], [2.97, 6.49, 26.85], [0.79, 6.1, 26.75], [-0.92, 3.63, 38.06], [1.27, 3.94, 38.28], [1.27, 3.94, 35.89], [-0.93, 3.63, 35.91], [-0.93, 3.63, 33.63], [1.27, 3.94, 33.63], [1.27, 3.94, 31.33], [-0.93, 3.63, 31.39], [-0.93, 3.63, 29.11], [1.27, 3.95, 29.01], [1.34, 3.87, 26.7], [-0.9, 3.62, 26.81], [-0.05, 10.46, 38.06], [-5.75, 5.18, 38.28], [-5.76, 5.18, 35.89], [-0.05, 10.46, 35.91], [-0.05, 10.46, 33.63], [-5.76, 5.18, 33.63], [-5.76, 5.18, 31.35], [-0.05, 10.46, 31.38], [-0.04, 10.44, 29.1], [-5.76, 5.18, 29.08], [-5.76, 5.21, 26.83], [-0.05, 10.47, 26.75], [-1.8, 7.98, 38.06], [0.39, 8.28, 38.28], [0.39, 8.29, 35.89], [-1.8, 7.97, 35.91], [-1.8, 7.98, 33.63], [0.39, 8.29, 33.63], [0.39, 8.28, 31.35], [-1.8, 7.97, 31.41], [-1.79, 7.97, 29.15], [0.4, 8.28, 29.04], [0.4, 8.3, 26.67], [-1.8, 7.96, 26.92], [-3.56, 5.49, 38.06], [-1.36, 5.8, 38.28], [-1.37, 5.8, 35.89], [-3.56, 5.49, 35.91], [-3.56, 5.49, 33.63], [-1.37, 5.8, 33.63], [-1.36, 5.8, 31.34], [-3.56, 5.49, 31.38], [-3.56, 5.47, 29.11], [-1.37, 5.8, 29.08], [-1.41, 5.81, 26.85], [-3.57, 5.49, 26.75], [5.22, 6.73, 38.06], [-0.48, 1.45, 38.28], [-0.49, 1.45, 35.89], [5.22, 6.73, 35.91], [5.22, 6.73, 33.63], [-0.49, 1.45, 33.63], [-0.49, 1.46, 31.34], [5.22, 6.73, 31.39], [5.2, 6.74, 29.1], [-0.49, 1.44, 29.09], [-0.52, 1.49, 26.97], [5.2, 6.71, 26.77], [3.47, 4.25, 38.06], [5.66, 4.56, 38.28], [5.66, 4.56, 35.89], [3.47, 4.25, 35.91], [3.47, 4.25, 33.63], [5.66, 4.56, 33.63], [5.66, 4.56, 31.34], [3.46, 4.25, 31.38], [3.46, 4.26, 29.1], [5.66, 4.56, 29.06], [5.68, 4.49, 26.85], [3.5, 4.26, 26.75], [1.71, 1.77, 38.06], [-4.0, 7.66, 38.28], [-4.0, 7.66, 35.89], [1.71, 1.76, 35.91], [1.71, 1.76, 33.63], [-4.0, 7.66, 33.63], [-4.0, 7.67, 31.34], [1.71, 1.76, 31.4], [1.7, 1.78, 29.12], [-4.0, 7.66, 29.1], [-4.01, 7.69, 26.98], [1.7, 1.77, 26.81]], "relaxed_positions_A": [[-1.97, 8.38, 6.63], [3.95, 4.1, 6.53], [-3.95, 7.06, 6.52], [-3.95, 5.59, 8.3], [-1.97, 7.0, 8.42], [-1.98, 9.76, 8.43], [-1.97, 8.38, 10.42], [3.95, 4.19, 10.4], [-3.95, 6.98, 10.4], [-3.95, 5.59, 12.37], [-1.98, 6.99, 12.37], [-1.98, 9.78, 12.37], [-1.98, 8.38, 14.34], [3.95, 4.19, 14.34], [-3.95, 6.99, 14.34], [-3.95, 5.59, 16.32], [-1.98, 6.99, 16.32], [-1.98, 9.78, 16.32], [-1.98, 8.38, 18.3], [3.95, 4.19, 18.3], [-3.95, 6.99, 18.3], [-3.96, 5.58, 20.26], [-2.01, 6.99, 20.28], [-1.96, 9.75, 20.27], [-1.96, 8.34, 22.18], [4.05, 4.09, 22.13], [-3.93, 6.99, 22.31], [-3.73, 5.53, 24.14], [-1.66, 6.23, 24.64], [-2.14, 9.69, 24.56], [1.98, 2.79, 6.63], [0.0, 4.1, 6.53], [0.0, 1.47, 6.52], [0.0, 11.18, 8.3], [1.98, 1.41, 8.42], [1.98, 4.17, 8.43], [1.98, 2.79, 10.42], [-0.0, 4.19, 10.4], [-0.0, 1.4, 10.4], [0.0, 0.0, 12.37], [-5.93, 6.99, 12.37], [1.98, 4.19, 12.37], [1.98, 2.79, 14.34], [0.0, 4.19, 14.34], [0.0, 1.4, 14.34], [0.0, 11.18, 16.32], [-5.93, 6.99, 16.32], [1.98, 4.19, 16.32], [1.98, 2.79, 18.3], [0.0, 4.19, 18.3], [0.0, 1.4, 18.3], [0.03, 0.02, 20.27], [-5.9, 7.0, 20.28], [1.94, 4.15, 20.28], [1.92, 2.9, 22.26], [-0.1, 4.21, 22.35], [0.22, 1.37, 22.34], [-0.13, 10.81, 24.16], [-5.85, 5.28, 24.7], [1.66, 3.96, 24.54], [1.98, 8.38, 6.63], [0.0, 9.69, 6.53], [0.0, 7.06, 6.52], [0.0, 5.59, 8.3], [1.98, 7.0, 8.42], [1.98, 9.76, 8.43], [1.98, 8.38, 10.42], [-0.0, 9.78, 10.4], [-0.0, 6.98, 10.4], [0.0, 5.59, 12.37], [1.98, 6.99, 12.37], [-5.93, 4.19, 12.37], [1.98, 8.38, 14.34], [0.0, 9.78, 14.34], [0.0, 6.99, 14.34], [0.0, 5.59, 16.32], [1.98, 6.99, 16.32], [1.98, 9.78, 16.32], [1.98, 8.38, 18.3], [0.0, 9.78, 18.3], [0.0, 6.99, 18.3], [-0.01, 5.56, 20.28], [1.98, 7.02, 20.25], [1.98, 9.75, 20.3], [2.03, 8.31, 22.18], [-0.02, 9.74, 22.16], [-0.06, 7.03, 22.12], [0.48, 5.89, 24.1], [2.61, 6.84, 24.78], [0.41, 8.41, 24.59], [-1.97, 2.79, 6.63], [-3.95, 4.1, 6.53], [3.95, 7.06, 6.52], [3.95, 5.59, 8.3], [-1.97, 1.41, 8.42], [-1.98, 4.17, 8.43], [-1.97, 2.79, 10.42], [-3.95, 4.19, 10.4], [3.95, 6.98, 10.4], [3.95, 5.59, 12.37], [5.93, 6.99, 12.37], [-1.98, 4.19, 12.37], [-1.98, 2.79, 14.34], [-3.95, 4.19, 14.34], [3.95, 6.99, 14.34], [3.95, 5.59, 16.32], [5.93, 6.99, 16.32], [-1.98, 4.19, 16.32], [-1.98, 2.79, 18.3], [-3.95, 4.19, 18.3], [3.95, 6.99, 18.3], [3.94, 5.59, 20.24], [-1.92, 1.39, 20.33], [-1.98, 4.19, 20.27], [-1.97, 2.71, 22.36], [-3.99, 4.17, 22.2], [3.98, 7.02, 22.13], [4.03, 5.46, 23.97], [6.0, 6.62, 23.85], [-2.96, 3.47, 24.63], [2.54, 8.65, 38.09], [-3.17, 3.37, 38.3], [-3.17, 3.37, 35.91], [2.54, 8.65, 35.93], [2.54, 8.65, 33.65], [-3.17, 3.37, 33.65], [-3.17, 3.37, 31.36], [2.54, 8.65, 31.44], [2.54, 8.66, 29.16], [-3.17, 3.36, 29.04], [-3.15, 3.34, 26.65], [2.53, 8.69, 26.94], [0.79, 6.17, 38.09], [2.98, 6.48, 38.3], [2.98, 6.48, 35.91], [0.79, 6.17, 35.93], [0.78, 6.17, 33.65], [2.98, 6.48, 33.65], [2.98, 6.47, 31.33], [0.78, 6.18, 31.42], [0.77, 6.17, 29.12], [2.96, 6.49, 29.06], [2.91, 6.54, 26.86], [0.74, 6.16, 26.77], [-0.97, 3.68, 38.09], [1.23, 3.99, 38.3], [1.22, 3.99, 35.91], [-0.97, 3.68, 35.93], [-0.97, 3.68, 33.65], [1.22, 3.99, 33.65], [1.22, 4.0, 31.34], [-0.98, 3.68, 31.43], [-0.97, 3.7, 29.15], [1.22, 4.0, 28.99], [1.28, 3.93, 26.68], [-0.96, 3.68, 26.85], [-0.09, 10.51, 38.09], [-5.8, 5.23, 38.3], [-5.8, 5.23, 35.91], [-0.09, 10.51, 35.93], [-0.09, 10.51, 33.65], [-5.8, 5.23, 33.65], [-5.8, 5.23, 31.33], [-0.09, 10.51, 31.42], [-0.09, 10.5, 29.11], [-5.81, 5.25, 29.06], [-5.8, 5.26, 26.85], [-0.11, 10.54, 26.74], [-1.85, 8.03, 38.09], [0.35, 8.34, 38.3], [0.35, 8.34, 35.91], [-1.85, 8.03, 35.93], [-1.85, 8.03, 33.65], [0.35, 8.34, 33.65], [0.34, 8.34, 31.35], [-1.85, 8.03, 31.44], [-1.83, 8.03, 29.17], [0.36, 8.33, 29.04], [0.35, 8.37, 26.63], [-1.84, 8.03, 26.95], [-3.6, 5.55, 38.09], [-1.41, 5.86, 38.3], [-1.41, 5.86, 35.91], [-3.61, 5.54, 35.93], [-3.61, 5.55, 33.65], [-1.41, 5.86, 33.65], [-1.41, 5.85, 31.33], [-3.61, 5.55, 31.43], [-3.6, 5.53, 29.11], [-1.42, 5.86, 29.03], [-1.46, 5.89, 26.83], [-3.62, 5.53, 26.76], [5.18, 6.79, 38.09], [-0.53, 1.51, 38.3], [-0.53, 1.51, 35.91], [5.18, 6.79, 35.93], [5.18, 6.79, 33.65], [-0.53, 1.51, 33.65], [-0.53, 1.51, 31.33], [5.18, 6.79, 31.44], [5.15, 6.8, 29.15], [-0.54, 1.51, 29.07], [-0.58, 1.55, 26.97], [5.15, 6.78, 26.84], [3.42, 4.3, 38.09], [5.62, 4.61, 38.3], [5.62, 4.61, 35.91], [3.42, 4.3, 35.93], [3.42, 4.3, 33.65], [5.62, 4.61, 33.65], [5.61, 4.61, 31.33], [3.42, 4.3, 31.44], [3.41, 4.32, 29.15], [5.61, 4.61, 29.04], [5.62, 4.56, 26.85], [3.44, 4.33, 26.79], [1.67, 1.82, 38.09], [-4.04, 7.72, 38.3], [-4.05, 7.72, 35.91], [1.66, 1.82, 35.93], [1.66, 1.82, 33.65], [-4.05, 7.72, 33.65], [-4.05, 7.72, 31.33], [1.66, 1.82, 31.44], [1.65, 1.84, 29.16], [-4.04, 7.72, 29.04], [-4.06, 7.75, 26.9], [1.64, 1.84, 26.88]], "largest_force_eV_per_A": 0.229}, "notes_on_the_results": {"warnings": ["The slab of ThO₂ carries a field, by which its levels are put 0.35 eV lower at the interface than in its middle. The values are less sure for that.", "The joined cell has rearranged, moving an atom of O in ThO₂ by 2.1 Å, and another search could end elsewhere.", "Relaxation hadn't settled in the joined cell (0.23 eV/Å)."]}, "run_times": ["structure search with the learned potential PET-MAD and D3 (228 atoms): 1,008 s on 16 vCPUs (AMD EPYC).", "r²SCAN+rVV10 potentials and edges of a bulk crystal in our DFT code (3 atoms): 4 s on 16 vCPUs (AMD EPYC).", "HSE06 band edges of a bulk crystal in our DFT code (3 atoms): 6 s on 16 vCPUs (AMD EPYC).", "r²SCAN+rVV10 relaxation of a slab in our DFT code, 3 runs (228 atoms): 11,140 to 19,442 s each on 16 vCPUs (Intel Xeon).", "r²SCAN+rVV10 single point of a slab in our DFT code (228 atoms): 4,575 s on 60 vCPUs (Intel Xeon).", "r²SCAN+rVV10 relaxation of a slab in our DFT code, 2 runs (108 to 120 atoms): 150 to 239 s each on 16 vCPUs (Intel Xeon).", "r²SCAN+rVV10 single point of a slab in our DFT code, 2 runs (108 to 120 atoms): 130 to 240 s each on 16 vCPUs (Intel Xeon)."]}